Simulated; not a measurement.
{"formula": "Zr(PO4)F", "space_group": "C2/c", "property": "orbital make-up of the electronic states", "method": {"name": "r²SCAN, with Löwdin's projections of the states", "program": "our DFT code", "known_error": "In our tests on 61 crystals, our DFT code and VASP agreed within 0.05 eV on a centre and 1 point on a share nine times in ten, but another choice of orbitals often changes a share by 10 to 60% of itself, and typically moves a centre by 0.1 eV, or by 0.3 for an early metal's d and 0.7 for a metal's p."}, "notes": ["Our DFT code projects the states on free atoms' orbitals, made orthogonal by Löwdin's method, and our own script averages over energy, so counts and shares are approximate.", "A shell's centre is the mean energy of the middle 80% of its filled states, over all its element's atoms, and its marks are the means around their 10% and 90% points. Its count includes its share of the bonds, so a formally empty shell has one too.", "What a shell has below the lowest energy that is counted, as in the 2s bands of N, O and F, is left out, so its count can be short.", "Energies are from the valence-band top, and states are counted down to −12 eV. A shell may have gaps between its marks, so its centre is a mean and needn't be a level. Weight in a distant band can pull a mark far out, and the centre too.", "The shares of the highest filled and the lowest empty state are means over any states that are degenerate with them. Those within 0.3 eV can differ, since a flatter band nearby can outweigh that state.", "The rest of the states lies in shells that aren't named, such as most elements' outer s, or in no orbital, as between the atoms. Most metals' empty p shells aren't projected on, so their neighbours' counts and shares take in part of that weight.", "The remaining notes are on the crystal's structure and ground state.", "The gap in r²SCAN is typically 20 to 30% too narrow, by our tests."], "structure": {"cell": {"a": 7.717, "b": 7.373, "c": 7.715, "beta": 117.81}, "sites": [["Zr", "4c", 0.25, 0.25, 0], ["P", "4e", 0, 0.1303, 0.25], ["O", "8f", 0.0978, 0.2494, 0.1585], ["O", "8f", 0.1553, 0.0084, 0.408], ["F", "4e", 0, 0.6632, 0.25]], "relaxed_in": "r²SCAN", "starting_structure": "a guess, made by putting other elements into another crystal's structure, and relaxing or resizing it with learned potentials"}, "values": {"filled_shells": {"Zr 4d": {"electrons_per_atom": 1.6, "centre_eV": -3.97, "lower_mark_eV": -6.8, "upper_mark_eV": -1.0}, "P 3p": {"electrons_per_atom": 1.0, "centre_eV": -4.81, "lower_mark_eV": -5.8, "upper_mark_eV": -2.2}, "O 2p": {"electrons_per_atom": 5.0, "centre_eV": -2.45, "lower_mark_eV": -5.9, "upper_mark_eV": -0.3}, "F 2p": {"electrons_per_atom": 5.5, "centre_eV": -4.19, "lower_mark_eV": -5.5, "upper_mark_eV": -3.0}}, "shares_within_0.3_eV_of_the_valence_band_top_percent": {"O 2p": 97, "Zr 4d": 1, "the rest": 1}, "shares_within_0.3_eV_of_the_conduction_band_bottom_percent": {"Zr 4d": 85, "O 2p": 8, "P 3p": 2, "F 2p": 1, "the rest": 3}, "shares_of_the_highest_filled_state_percent": {"O 2p": 98, "Zr 4d": 1, "the rest": 1}, "shares_of_the_lowest_empty_state_percent": {"Zr 4d": 88, "O 2p": 6, "P 3p": 3, "the rest": 3}}, "ground_state": {"method": "r²SCAN", "program": "our DFT code", "energy_above_hull_meV_per_atom": 7, "magnetic_order": "none"}, "run_times": {"this_property": ["Our DFT code, r²SCAN single point with density of states (14 atoms, 100 k-points, 968-point k-mesh for the density of states): 21 s on 16 vCPUs (AMD EPYC)."]}}